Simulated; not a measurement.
{"formula": "Zr2At3Cl3", "space_group": "Amm2", "property": "Bader charges", "method": {"name": "r²SCAN+rVV10, with Bader's analysis of the density", "program": "our DFT code", "known_error": "In our tests on over 100 crystals, our DFT code's and VASP's mean charges of an element differed by 0.01 e in the median, and by about 0.3 e at most, in perchlorates, where our DFT code's match a calculation with all the electrons."}, "notes": ["A Bader charge is not an oxidation state: in a salt it's usually smaller, and in an alloy it also counts how the atoms share the space.", "Our own script averages the atoms' charges, and gives any maximum of the density on a bond between two like atoms of a non-metal or metalloid to those atoms.", "The values leave out spin–orbit coupling.", "The remaining notes are on the crystal's structure and ground state.", "Nearly all the compounds of At from which the hull is built are copies of like elements' compounds, so a missing competing phase is likelier than usual.", "Spin–orbit coupling, left out unless a result names it, is strong in At. In our r²SCAN tests it raised four astatides' formation energies by 0.2 eV per At atom, lowered KAtF₄'s by as much, and narrowed the astatides' gaps by up to 0.9 eV."], "caution": "The crystal's structure or ground state is in some doubt; see the notes after the results.", "values": {"mean_charges_e": {"Zr": 1.76, "At": -0.48, "Cl": -0.7}, "mean_basin_volumes_Å3": {"Zr": 14.6, "At": 51.3, "Cl": 32.7}}, "structure": {"cell": {"a": 6.298, "b": 12.189, "c": 7.346}, "sites": [["Zr", "4c", 0.2374, 0, 0], ["At", "2a", 0, 0, 0.3483], ["At", "4e", 0.5, 0.1845, 0.1484], ["Cl", "2b", 0.5, 0, 0.7264], ["Cl", "4d", 0, 0.1399, 0.8395]], "relaxed_in": "r²SCAN+rVV10", "starting_structure": "a guess, made by putting other elements into another crystal's structure, with its cell estimated from like compounds, by learned potentials and a fit to DFT's volumes"}, "ground_state": {"method": "r²SCAN+rVV10", "program": "our DFT code", "energy_above_hull_meV_per_atom": 29, "magnetic_order": "none"}, "notes_on_the_results": {"notes": ["The remaining notes are on the crystal's structure and ground state.", "In r²SCAN+rVV10, a gap as narrow as this crystal's is often half the real one, or less."]}, "run_times": {"this_property": ["Our DFT code, r²SCAN+rVV10 single point with Bader charges (8 atoms, 120 k-points): 64 s on 4 vCPUs (Intel Xeon)."]}}